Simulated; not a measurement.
{"formula": "V9Mo", "space_group": "C2/m", "property": "Bader charges", "method": {"name": "r²SCAN, with Bader's analysis of the density", "program": "our DFT code", "known_error": "In our tests on over 100 crystals, our DFT code's and VASP's mean charges of an element differed by 0.01 e in the median, and by about 0.3 e at most, in perchlorates, where our DFT code's match a calculation with all the electrons."}, "notes": ["Sites are numbered by element in the order of the structure's list, and are given only where an element's atoms differ by 0.05 e or more.", "A Bader charge is not an oxidation state: in a salt it's usually smaller, and in an alloy it also counts how the atoms share the space.", "Our own script averages the atoms' charges, and gives any maximum of the density on a bond between two like atoms of a non-metal or metalloid to those atoms.", "Electrons between the atoms, as in an electride, count as an atom's unless the density has a maximum there.", "The remaining notes are on the crystal's structure and ground state.", "r²SCAN can give a metal moments that are too large, or that the real one lacks, and can choose the wrong order."], "caution": "The crystal's structure or ground state is in some doubt; see the notes after the results.", "values": {"mean_charges_e": {"V": 0.13, "Mo": -1.13}, "charges_of_unlike_sites_e": {"V1": 0.19, "V2": 0.09, "V3": 0.07, "V4": 0.1, "V5": 0.21}, "mean_basin_volumes_Å3": {"V": 13.0, "Mo": 19.5}}, "structure": {"cell": {"a": 12.533, "b": 4.181, "c": 5.261, "beta": 98.81}, "sites": [["V", "2a", 0, 0, 0], ["V", "4i", 0.2018, 0, 0.3988], ["V", "4i", 0.2012, 0, 0.9021], ["V", "4i", 0.3981, 0, 0.8087], ["V", "4i", 0.3995, 0, 0.3021], ["Mo", "2c", 0, 0, 0.5]], "relaxed_in": "r²SCAN", "starting_structure": "a guess, made by putting other elements into another crystal's structure, and relaxing or resizing it with learned potentials"}, "ground_state": {"method": "r²SCAN", "program": "our DFT code", "energy_above_hull_meV_per_atom": 12, "magnetic_order": "antiferromagnetic", "kind_of_order_is_decided_in_this_method": false}, "notes_on_the_results": {"notes": ["The remaining notes are on the crystal's structure and ground state.", "The magnetic order is undecided, since the lowest states are too close to rank with confidence."]}, "run_times": {"this_property": ["Our DFT code, r²SCAN single point with Bader charges (10 atoms, 768 k-points, spin-polarised): 3.2 min on 16 vCPUs (AMD EPYC)."]}}